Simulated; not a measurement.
{"material": "amorphous Si₈₆Mg₁₄ oxynitride with 17% N", "family": "silicate, aluminate and oxynitride glasses", "design": {"Al": 0, "Mg": 14, "Sr": 0, "La": 0, "Y": 0, "Sc": 0, "Ta": 0, "Ti": 0, "nitrogen": 17}, "nominal_atomic_percent": {"Si": 31.68, "Mg": 5.16, "O": 52.42, "N": 10.74}, "method": "One small cell of this glass, which a learned potential quenched from the melt. r²SCAN in the DFT code relaxed the atoms without spin, in a cell whose volume the potential had set, and HSE06 was run on the result. A gap lies between a cell's highest filled and lowest empty levels at Γ, so tail and defect states count. The formation energy is from the elements' crystals and O₂ and N₂ molecules, with no correction. The quench is many orders of magnitude faster than any real melt's, and the glass has no hydrogen or pores, so a deposited film may be denser or lighter. This composition may crystallise, unmix or lose nitrogen when it is really melted.", "check_against_measurements": "None of these values has been checked against measurements.", "atoms_in_the_cell": {"Mg": 4, "N": 8, "O": 42, "Si": 25}, "shows_crystalline_order": false, "formation_energy_ev_per_atom": -2.58, "r2scan_gap_ev": 4.152, "hse06_gap_ev": 5.101, "relaxation": {"converged": true, "steps": 8, "energy_change_ev": -0.102, "largest_force_left_ev_per_angstrom": 0.02}, "structure_from_the_learned_potential": {"cubic_cell_side_angstrom": 10.215, "positions_angstrom": {"Mg": [[3.405, 6.348, 0.49], [0.482, 4.157, 9.826], [0.358, 2.199, 4.068], [8.92, 5.169, 7.704]], "N": [[6.121, 5.926, 4.013], [0.107, 0.797, 7.844], [4.899, 6.178, 1.809], [1.72, 0.014, 1.806], [7.111, 4.611, 8.511], [5.74, 0.766, 1.893], [8.676, 2.88, 3.292], [1.502, 2.901, 2.576]], "O": [[5.831, 3.075, 0.236], [7.395, 4.885, 1.92], [1.796, 5.526, 3.464], [6.407, 2.956, 5.068], [5.253, 3.478, 2.672], [8.784, 2.23, 5.884], [1.014, 2.747, 5.973], [7.382, 10.048, 4.239], [1.26, 0.544, 4.418], [3.569, 1.994, 1.116], [5.021, 0.636, 9.476], [3.804, 7.299, 4.092], [7.23, 6.449, 6.609], [7.259, 1.86, 8.676], [5.267, 1.576, 6.977], [2.6, 4.339, 7.349], [0.109, 6.005, 8.935], [8.497, 3.235, 0.355], [6.341, 7.204, 8.823], [5.015, 0.773, 4.46], [8.304, 7.449, 4.48], [1.47, 8.103, 3.802], [4.005, 8.955, 0.752], [4.76, 5.794, 7.233], [3.685, 2.823, 5.48], [2.584, 1.837, 7.802], [0.805, 8.35, 7.862], [2.701, 6.625, 8.561], [6.488, 9.643, 7.76], [2.233, 10.051, 9.382], [8.339, 4.766, 5.229], [9.889, 3.49, 8.052], [10.009, 4.751, 1.735], [8.686, 8.75, 8.596], [9.247, 9.315, 6.007], [1.252, 2.088, 10.148], [1.677, 7.804, 0.24], [5.655, 8.642, 3.052], [9.619, 9.366, 3.253], [2.086, 4.937, 0.781], [6.707, 9.108, 0.182], [2.333, 6.478, 5.922]], "Si": [[6.27, 5.895, 7.858], [2.53, 2.915, 6.603], [9.956, 2.28, 7.007], [1.18, 7.204, 8.946], [5.893, 4.998, 2.52], [7.462, 6.166, 5.003], [5.101, 2.345, 1.502], [8.637, 3.844, 1.917], [6.013, 0.916, 8.216], [7.99, 3.188, 4.784], [2.395, 9.277, 0.56], [5.356, 9.925, 0.57], [1.396, 4.534, 2.205], [9.785, 9.375, 7.535], [1.996, 1.772, 1.464], [7.173, 3.274, 9.528], [5.119, 7.125, 3.206], [2.298, 6.832, 4.314], [1.524, 1.139, 8.8], [3.146, 5.835, 7.178], [5.976, 10.188, 3.418], [7.095, 8.628, 8.886], [1.034, 9.626, 3.348], [8.641, 9.05, 4.51], [5.126, 2.043, 5.454]]}}, "structure_relaxed_by_dft": {"cubic_cell_side_angstrom": 10.215, "positions_angstrom": {"Mg": [[3.39, 6.256, 0.476], [0.403, 4.144, 9.878], [0.385, 2.143, 4.077], [8.92, 5.194, 7.719]], "N": [[6.088, 5.961, 4.01], [0.105, 0.808, 7.849], [4.894, 6.166, 1.788], [1.715, 10.208, 1.822], [7.098, 4.637, 8.536], [5.756, 0.786, 1.901], [8.704, 2.811, 3.291], [1.505, 2.874, 2.599]], "O": [[5.825, 3.117, 0.272], [7.38, 4.841, 1.99], [1.839, 5.522, 3.421], [6.4, 2.92, 5.046], [5.189, 3.49, 2.685], [8.773, 2.236, 5.903], [1.015, 2.744, 5.976], [7.371, 10.046, 4.276], [1.293, 0.503, 4.456], [3.565, 1.991, 1.114], [5.034, 0.66, 9.49], [3.78, 7.386, 4.0], [7.288, 6.422, 6.61], [7.248, 1.894, 8.709], [5.267, 1.591, 6.993], [2.626, 4.353, 7.303], [0.122, 6.015, 8.944], [8.505, 3.274, 0.356], [6.352, 7.236, 8.786], [4.997, 0.735, 4.462], [8.294, 7.449, 4.477], [1.405, 8.074, 3.798], [4.009, 8.99, 0.753], [4.784, 5.825, 7.204], [3.677, 2.78, 5.474], [2.57, 1.883, 7.844], [0.809, 8.354, 7.849], [2.708, 6.618, 8.525], [6.532, 9.692, 7.775], [2.229, 10.045, 9.373], [8.313, 4.751, 5.149], [9.883, 3.509, 8.051], [10.011, 4.722, 1.747], [8.702, 8.745, 8.619], [9.232, 9.304, 6.024], [1.232, 2.07, 10.174], [1.718, 7.787, 0.225], [5.699, 8.65, 3.004], [9.606, 9.417, 3.28], [2.07, 4.875, 0.765], [6.703, 9.118, 0.18], [2.375, 6.486, 5.872]], "Si": [[6.292, 5.915, 7.842], [2.531, 2.909, 6.598], [9.953, 2.294, 7.007], [1.194, 7.206, 8.929], [5.866, 4.993, 2.541], [7.449, 6.157, 4.982], [5.089, 2.358, 1.516], [8.636, 3.824, 1.948], [6.022, 0.944, 8.231], [7.988, 3.154, 4.757], [2.398, 9.276, 0.563], [5.366, 9.946, 0.581], [1.401, 4.499, 2.205], [9.781, 9.386, 7.542], [1.996, 1.755, 1.489], [7.161, 3.305, 9.559], [5.117, 7.145, 3.158], [2.31, 6.836, 4.263], [1.514, 1.147, 8.822], [3.171, 5.851, 7.135], [5.991, 10.188, 3.42], [7.104, 8.654, 8.889], [1.027, 9.615, 3.375], [8.633, 9.044, 4.516], [5.118, 2.01, 5.448]]}}, "run_times": ["a learned potential's quench at 7 K/ps in LAMMPS, 4 melts to a run, 4 runs (396 to 404 atoms): 3,945 to 4,197 s each on 4 vCPUs (AMD EPYC).", "a learned potential's quench of 6 small cells in LAMMPS (79 atoms): 207 s on 4 vCPUs (AMD EPYC).", "r²SCAN relaxation, 6 runs (76 to 84 atoms): 22 to 76 s each on 16 vCPUs (AMD EPYC, Intel Xeon).", "r²SCAN single point, 6 runs (76 to 84 atoms): 6 to 9 s each on 16 vCPUs (AMD EPYC).", "HSE06 single point, 6 runs (76 to 84 atoms): 13 to 40 s each on 16 vCPUs (AMD EPYC, Intel Xeon)."]}